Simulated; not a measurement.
{"formula": "Y5MgGa4", "space_group": "P4/mmm", "property": "plasma frequency and Fermi velocity", "method": {"name": "r²SCAN", "program": "The DFT code and BoltzTraP2 26.3.1", "known_error": "In our tests on 28 metals, its plasma frequencies missed the measured ones by 13% in the median and were mostly too high, most of all in the magnets Fe and FeSn, at 1.7 and 2.6 times the measured."}, "notes": ["BoltzTraP2 interpolated the bands from 570 irreducible k-points. The sums over the Fermi surface are at 300 K, without spin–orbit coupling. The plasma frequency is Drude's, unscreened. All electrons are taken to have one mean free path λ, which isn't calculated. Correlations that make electrons heavier are left out."], "values": {"plasma_frequency_eV": 3.12, "rms_fermi_velocity_1e5_m_per_s": 4.27, "resistivity_times_mean_free_path_1e-16_ohm_m2": 24.3, "lowest_plasma_frequency_eV": 2.41, "highest_plasma_frequency_eV": 3.42, "resistivity_times_mean_free_path_along_best_axis_1e-16_ohm_m2": 20.2, "resistivity_times_mean_free_path_along_worst_axis_1e-16_ohm_m2": 40.2}, "structure": {"cell": {"a": 3.604, "c": 18.156}, "sites": [["Y", "1a", 0, 0, 0], ["Y", "2g", 0, 0, 0.1944], ["Y", "2g", 0, 0, 0.388], ["Mg", "1d", 0.5, 0.5, 0.5], ["Ga", "2h", 0.5, 0.5, 0.0972], ["Ga", "2h", 0.5, 0.5, 0.2947]], "relaxed_in": "r²SCAN", "starting_structure": "a guess, made by putting other elements into a known structure and scaling its cell"}, "ground_state": {"method": "r²SCAN", "program": "dft", "energy_above_hull_meV_per_atom": 109, "magnetic_order": "none"}, "notes_on_the_results": {"notes": ["The plasma frequency is 3.42 eV in the ab plane and 2.41 along c, with a root mean square of 3.12. On their own k-mesh, these sums have 0.48 states per eV and atom at the Fermi level.", "The resistivity times λ is 20.2 × 10⁻¹⁶ Ω m² in the ab plane and 40.2 along c, with a harmonic mean of 24.3."]}, "run_times": {"this_property": ["r²SCAN single point with band energies (10 atoms, 256 k-points, bands at 45 k-points): 19 s on 4 vCPUs (AMD EPYC).", "r²SCAN single point with band energies, 6 runs (10 atoms, 256 k-points): from 9 s (bands at 108 k-points) to 18 s (bands at 570 k-points) on 16 vCPUs (AMD EPYC), summing to 81 s.", "BoltzTraP2, band interpolation and Boltzmann transport, 4 runs (10 atoms, 10 bands): from 5 s (45 irreducible k-points) to 8 s (570 irreducible k-points) on 4 vCPUs (AMD EPYC), summing to 25 s.", "Together these used 25 vCPU-minutes."]}}